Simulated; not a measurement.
{"material": "amorphous Si₄₂Mg₂₆Al₂₅Ta₇ oxide", "family": "silicate, aluminate and oxynitride glasses", "design": {"Al": 25, "Mg": 26, "Sr": 0, "La": 0, "Y": 0, "Sc": 0, "Ta": 7, "Ti": 0, "nitrogen": 0}, "nominal_atomic_percent": {"Si": 15.85, "Mg": 9.81, "Al": 9.43, "Ta": 2.64, "O": 62.26}, "method": "One small cell of this glass, which a learned potential quenched from the melt. r²SCAN in the DFT code relaxed the atoms without spin, in a cell whose volume the potential had set, and HSE06 was run on the result. A gap lies between a cell's highest filled and lowest empty levels at Γ, so tail and defect states count. The formation energy is from the elements' crystals and O₂ and N₂ molecules, with no correction. The quench is many orders of magnitude faster than any real melt's, and the glass has no hydrogen or pores, so a deposited film may be denser or lighter. This composition may crystallise or unmix when it is really melted.", "check_against_measurements": "None of these values has been checked against measurements.", "atoms_in_the_cell": {"Al": 8, "Mg": 8, "O": 51, "Si": 13, "Ta": 2}, "shows_crystalline_order": false, "formation_energy_ev_per_atom": -2.984, "r2scan_gap_ev": 4.445, "hse06_gap_ev": 5.641, "relaxation": {"converged": true, "steps": 5, "energy_change_ev": -0.088, "largest_force_left_ev_per_angstrom": 0.068}, "structure_from_the_learned_potential": {"cubic_cell_side_angstrom": 10.248, "positions_angstrom": {"Al": [[9.421, 0.062, 6.774], [6.069, 6.104, 8.44], [7.688, 2.491, 2.459], [9.504, 7.405, 4.212], [3.61, 0.733, 6.003], [3.154, 3.715, 8.995], [4.916, 1.589, 2.622], [0.251, 5.838, 9.347]], "Mg": [[7.088, 9.281, 2.941], [0.833, 2.251, 5.887], [8.757, 7.709, 8.083], [5.848, 4.074, 0.558], [1.62, 0.639, 1.425], [8.173, 4.182, 5.389], [8.567, 6.874, 0.869], [1.089, 8.963, 9.494]], "O": [[2.49, 9.337, 0.657], [1.352, 6.187, 6.479], [10.102, 3.938, 5.969], [7.933, 3.959, 3.467], [4.506, 3.407, 7.985], [0.046, 1.385, 7.505], [1.953, 5.192, 9.006], [9.751, 0.834, 5.208], [3.566, 7.561, 5.711], [4.963, 2.488, 4.123], [3.297, 1.728, 1.881], [8.743, 8.971, 3.981], [5.657, 8.321, 4.302], [2.837, 2.417, 5.555], [2.769, 6.802, 0.527], [0.353, 0.368, 2.767], [8.884, 2.744, 1.3], [3.636, 0.002, 4.419], [7.771, 9.979, 7.258], [4.188, 4.871, 5.267], [7.971, 0.942, 3.225], [6.136, 9.815, 9.243], [0.872, 7.968, 4.613], [2.987, 3.949, 3.21], [7.066, 7.347, 9.233], [6.349, 5.895, 3.937], [7.461, 8.601, 1.141], [10.172, 8.752, 7.147], [2.278, 7.788, 8.356], [6.995, 5.443, 1.37], [4.946, 8.118, 0.497], [6.102, 2.51, 1.71], [9.07, 6.206, 5.453], [9.477, 5.737, 7.922], [9.986, 7.51, 9.745], [0.616, 0.586, 9.927], [6.56, 4.503, 8.983], [6.689, 1.917, 8.402], [10.162, 3.152, 9.357], [5.341, 10.138, 2.574], [5.105, 0.452, 6.888], [3.574, 8.104, 2.743], [6.215, 6.595, 6.773], [8.755, 6.507, 2.868], [6.746, 3.706, 6.452], [3.71, 3.907, 0.489], [2.215, 2.312, 8.669], [1.243, 3.203, 1.369], [9.861, 5.175, 0.588], [2.283, 9.962, 6.599], [4.383, 6.107, 8.77]], "Si": [[6.394, 0.41, 7.864], [3.452, 8.163, 1.125], [10.042, 3.569, 0.665], [3.763, 3.445, 4.605], [0.717, 1.804, 8.898], [9.385, 0.242, 3.733], [6.11, 3.34, 7.85], [7.479, 5.446, 2.893], [6.391, 8.559, 10.195], [2.924, 6.553, 9.164], [2.824, 3.292, 1.737], [10.172, 5.482, 6.452], [4.457, 9.176, 3.601]], "Ta": [[1.787, 8.149, 6.243], [5.143, 6.554, 5.283]]}}, "structure_relaxed_by_dft": {"cubic_cell_side_angstrom": 10.248, "positions_angstrom": {"Al": [[9.412, 0.067, 6.782], [6.046, 6.109, 8.435], [7.71, 2.469, 2.452], [9.533, 7.409, 4.221], [3.62, 0.729, 6.007], [3.16, 3.715, 8.994], [4.918, 1.582, 2.601], [0.232, 5.821, 9.352]], "Mg": [[7.099, 9.29, 2.936], [0.841, 2.25, 5.893], [8.785, 7.718, 8.102], [5.855, 4.071, 0.569], [1.613, 0.64, 1.416], [8.157, 4.165, 5.388], [8.547, 6.876, 0.869], [1.067, 8.978, 9.491]], "O": [[2.486, 9.339, 0.648], [1.356, 6.179, 6.462], [10.086, 3.93, 5.971], [7.993, 3.941, 3.45], [4.512, 3.413, 7.979], [0.045, 1.393, 7.501], [1.947, 5.201, 9.008], [9.747, 0.833, 5.212], [3.568, 7.56, 5.723], [4.958, 2.493, 4.1], [3.291, 1.738, 1.875], [8.747, 8.964, 3.985], [5.655, 8.274, 4.263], [2.839, 2.418, 5.544], [2.752, 6.805, 0.528], [0.362, 0.361, 2.773], [8.905, 2.694, 1.282], [3.659, 10.235, 4.427], [7.761, 9.99, 7.272], [4.178, 4.873, 5.251], [7.981, 0.93, 3.237], [6.118, 9.832, 9.254], [0.883, 8.023, 4.647], [2.965, 3.957, 3.2], [7.047, 7.355, 9.217], [6.445, 5.838, 4.034], [7.452, 8.594, 1.136], [10.184, 8.765, 7.179], [2.254, 7.791, 8.359], [6.985, 5.447, 1.409], [4.93, 8.107, 0.488], [6.127, 2.496, 1.701], [9.09, 6.207, 5.445], [9.48, 5.746, 7.907], [9.968, 7.498, 9.762], [0.6, 0.601, 9.928], [6.556, 4.518, 8.987], [6.699, 1.934, 8.417], [10.148, 3.173, 9.338], [5.343, 10.124, 2.563], [5.118, 0.478, 6.886], [3.562, 8.117, 2.74], [6.172, 6.596, 6.757], [8.781, 6.519, 2.862], [6.727, 3.715, 6.453], [3.72, 3.908, 0.492], [2.207, 2.326, 8.673], [1.247, 3.193, 1.337], [9.836, 5.161, 0.595], [2.276, 9.978, 6.59], [4.363, 6.116, 8.767]], "Si": [[6.388, 0.428, 7.879], [3.435, 8.162, 1.125], [10.036, 3.557, 0.655], [3.756, 3.44, 4.582], [0.702, 1.819, 8.899], [9.399, 0.23, 3.741], [6.123, 3.349, 7.856], [7.531, 5.432, 2.913], [6.374, 8.561, 10.192], [2.907, 6.559, 9.17], [2.814, 3.293, 1.727], [10.184, 5.476, 6.441], [4.463, 9.172, 3.595]], "Ta": [[1.804, 8.151, 6.272], [5.131, 6.543, 5.258]]}}, "run_times": ["a learned potential's quench at 7 K/ps in LAMMPS, 4 melts to a run, 4 runs (397 to 400 atoms): 2,793 to 4,945 s each on 4 vCPUs (AMD EPYC, Intel Xeon).", "a learned potential's quench of 6 small cells in LAMMPS (82 atoms): 318 s on 4 vCPUs (AMD EPYC).", "r²SCAN relaxation, 6 runs (80 to 82 atoms): 23 to 83 s each on 16 vCPUs (AMD EPYC, Intel Xeon).", "r²SCAN single point, 6 runs (80 to 82 atoms): 6 to 11 s each on 16 vCPUs (AMD EPYC, Intel Xeon).", "HSE06 single point, 6 runs (80 to 82 atoms): 13 to 26 s each on 16 vCPUs (AMD EPYC, Intel Xeon)."]}